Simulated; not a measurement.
{"capacitor": "A film of wurtzite AlN (0001), 8 cation planes thick, at the polar bulk's lattice, between W(110) electrodes, polarised upwards, with one N vacancy in the outermost layer at the bottom face", "model": "It's a periodic stack at 0 K, which starts as one domain with abrupt, coherent interfaces, though the search may move their outermost anions. One slab of the electrode joins the film's top to the next image's bottom, which shorts the capacitor. The cell's area is 41.6 Å², each plane has 5 of the film's cations, and the electrodes are strained onto it. Unless a change is named, the film starts stoichiometric, in whole bilayers. Polarisation is counted from the flat, layered form's, so it points to the metal-polar face.", "method": "Plane-wave PAW DFT in VASP 6.6.1 at 520 eV, with 4 irreducible k-points, Gaussian smearing of 0.15 eV and no spin. For each face the learned potential PET-MAD proposed structures, from a basin-hopping search of the registry and the outermost atoms' places, at one orientation of the electrode. Where it found several low ones, they were ranked by three DFT steps each, in a film of 6 cation planes whose middle was held as in the bulk. The whole stack's atoms and its third cell vector were then relaxed in r²SCAN+rVV10, with PET-MAD proposing the steps. Every other method is a single point on that structure. In that relaxed stack PET-MAD tried 5 anions to take. After three DFT steps its best starts had 0.00 eV, 0.03 eV and 0.00 eV (from the unrelaxed site) over the one that was relaxed in r²SCAN+rVV10, as a neutral cell. The defect repeats every 42 Å² (2.4×10¹⁴ cm⁻²), with its nearest image 5.4 Å away. A defect can trade electrons with the electrodes, and a charged one is then a sheet of charge, which can cost more than a dilute one would. The N goes to N₂ at 0 K, with no zero-point energy or correction of the molecule's binding. Where atoms took each other's sites, the defect is given where it ended. The emptied site is carried with the cation planes beside it. The bands' shifts are those of the electrostatic potential at the cations. A barrier is the distance from the Fermi level to the film's band edge, extrapolated to its outermost cations along the straight line of the electrostatic potential at its middle's atoms, whose slope is the field. In a polar (001) fluorite that line is fitted with a tail from each face, which falls to 31% a plane, so its field is the one that the middle would have without the faces' distortions. r²SCAN+rVV10's edges are those of a crystal that repeats the film's middle, on a Γ-centred mesh and without spin–orbit coupling. A layer's offset is null where it lacks a fifth or more of the bulk's anions.", "known_errors": "These energies have no measured values to be checked against. Faces of nearly the same energy can have very different barriers, and the search can miss a lower one. Between HfO₂, Hf₀.₅Zr₀.₅O₂ and ZrO₂ on one electrode, beyond the usual shift between those films, 30% of the barriers differed by over 0.25 eV (14% of their mean), and the worst by 2.5 eV, which can reverse the change on switching. So such a difference may come from the face that was found, and not from the film or electrode.", "numerical_checks": "The relaxation took 13 DFT points, and left a largest force of 0.045 eV/Å. A single point with spin ended with no moment over 0.05 µB.", "the_film's_bulk": {"lattice": "stress-free", "atoms_in_its_cell": 4, "that_cell's_r²SCAN+rVV10_edges_A": [3.101, 3.101, 4.968], "angles_deg": [90.0, 90.0, 120.0], "gaps_eV": {"r²SCAN+rVV10": 4.93, "PBEsol": 4.22, "LDA": 4.32, "RPBE": 4.34, "TASK": 6.01, "HSE06": 5.67}, "the_polar_phase's_r²SCAN+rVV10_polarisation_across_the_film_uC_per_cm2": 135.2, "its_PBEsol_optical_permittivity": 4.7}, "the_electrodes": {"crystal": "bcc W", "face": "W(110)", "r²SCAN+rVV10_bulk_a_b_c_A": [3.153, 3.153, 3.153], "principal_strains_to_fit_the_film_percent": [0.4, -1.7], "atomic_planes": 5, "atoms_in_its_first_plane": {"W": 6}}, "energy_to_make_it_eV": {"r²SCAN+rVV10": 3.14, "PBEsol": 2.65, "LDA": 3.07, "RPBE": 2.32, "the_methods_agree_in_sign": "yes", "PBEsol_on_a_finer_k-mesh": 2.61}, "without_the_defect": {"outcome": "It stays polar, with 102% of the bulk's polarisation across its middle.", "r²SCAN+rVV10_barriers_at_the_bottom_and_top_eV": {"for_electrons": [2.1, 2.96], "for_holes": [2.85, 1.99]}, "r²SCAN+rVV10_upward_field_MV_per_cm": 4.9}, "r²SCAN+rVV10_surroundings": {"the_emptied_site": {"height_above_the_bottom_cation_plane_A": -0.49, "its_nearest_atoms_before_A": "Al 1.84; Al 1.85; Al 1.87; W 2.20; Al 2.95; N 2.95; N 2.99; N 3.00", "and_after_A": "Al 1.73; Al 1.76; Al 1.80; W 1.90; N 2.92; N 2.94; N 2.95; W 2.97"}, "electrons_that_the_electrode's_own_atoms_gain_at_the_bottom_and_top_by_Bader": [0.86, 0.03], "cation_planes_from_the_bottom": {"height_A": [0.0, 2.49, 4.98, 7.46, 9.95, 12.44, 14.93, 17.46], "cations'_offset_above_their_layer's_anions_A": [null, 0.59, 0.6, 0.6, 0.6, 0.6, 0.6, 0.64], "that_offset_in_the_bulk_A": [0.59, 0.59, 0.59, 0.59, 0.59, 0.59, 0.59, 0.59], "states_at_the_Fermi_level_per_eV_and_cation": [0.022, 0.001, 0.00011, 1.4e-05, 4.5e-05, 0.00056, 0.0041, 0.023], "cations'_mean_Bader_charge_e": [2.11, 2.4, 2.4, 2.4, 2.4, 2.4, 2.39, 2.2], "that_offset_without_the_defect_A": [0.6, 0.6, 0.6, 0.6, 0.6, 0.6, 0.6, 0.64], "the_defect's_shift_of_the_bands_against_the_Fermi_level_eV": [-0.16, -0.1, -0.07, -0.06, -0.04, -0.02, -0.01, 0.01]}}, "r²SCAN+rVV10_structure": {"formula": "N39Al40W30", "cell_A": [[0.0, 5.371, 0.0], [-7.752, 2.685, 0.0], [4.164, -0.869, 31.402]], "only_these_atoms_are_printed": "those within 4.5 Å of the defect", "the_emptied_site_x_y_z_A": [-1.56, 0.92, -0.49], "atoms_x_y_z_A": "W -0.55 0.47 -4.62; W -6.97 7.64 -2.50; W -7.05 4.99 -2.46; W -4.46 6.00 -2.44; W -4.42 3.31 -2.44; W -1.89 4.01 -2.36; W -1.80 1.22 -2.35; N -6.14 3.53 -0.67; N -7.67 6.33 -0.66; N -3.15 3.55 -0.53; N -4.64 6.22 -0.32; Al -0.09 0.10 -0.09; Al -1.52 2.63 -0.06; Al -3.04 5.37 -0.04; Al -6.16 5.34 0.06; Al -4.65 2.61 0.13; N -7.75 2.69 1.83; N -1.52 2.68 1.85; N -3.04 5.36 1.89; N -6.21 5.34 1.93; N -4.65 2.69 1.97; Al -4.62 6.23 2.47; Al -7.75 6.27 2.47; Al -3.07 3.58 2.48; Al -1.53 0.90 2.49; Al -6.21 3.56 2.52"}, "run_times": ["r²SCAN+rVV10 relaxation of the film's bulk crystal in VASP (4 atoms): 126 s on 32 vCPUs (AMD EPYC).", "r²SCAN+rVV10, PBEsol, LDA, RPBE, TASK band edges of the film's bulk crystal in VASP (4 atoms): 22 s on 32 vCPUs (AMD EPYC).", "HSE06 band edges of the film's bulk crystal in VASP (4 atoms): 49 s on 32 vCPUs (AMD EPYC).", "r²SCAN+rVV10 Berry phases and PBEsol optical permittivity of the film's bulk crystal in VASP (4 atoms): 206 s on 32 vCPUs (Intel Xeon).", "r²SCAN+rVV10 relaxation of an electrode's bulk crystal in VASP (2 atoms): 181 s on 16 vCPUs (AMD EPYC).", "r²SCAN+rVV10 relaxation and single points of a molecule in VASP (2 atoms): 178 s on 16 vCPUs (AMD EPYC).", "search for an interface's structure with the learned potential PET-MAD, 2 runs (70 atoms): 267 to 403 s each on 32 vCPUs (AMD EPYC).", "first relaxation of a capacitor with the learned potential PET-MAD, 3 runs (90 to 110 atoms): 15 to 25 s each on 8 vCPUs (AMD EPYC, Intel Xeon).", "r²SCAN+rVV10 relaxation of a capacitor in VASP, with steps from PET-MAD, 7 runs (90 to 110 atoms): 785 to 2,093 s each on 32 vCPUs (AMD EPYC, Intel Xeon).", "search for a defect's site with the learned potential PET-MAD, 2 runs (110 atoms): 59 to 77 s each on 32 vCPUs (AMD EPYC, Intel Xeon).", "r²SCAN+rVV10 single point of a capacitor in VASP, with Bader charges by critic2, 2 runs (109 to 110 atoms): 388 to 441 s each on 32 vCPUs (AMD EPYC, Intel Xeon).", "PBEsol, LDA, RPBE single points of a capacitor in VASP, 2 runs (109 to 110 atoms): 246 to 363 s each on 32 vCPUs (AMD EPYC).", "PBEsol single point of a capacitor in VASP, 2 runs (109 to 110 atoms): 301 to 328 s each on 32 vCPUs (AMD EPYC).", "r²SCAN+rVV10 single point of a capacitor with spin in VASP, 2 runs (109 to 110 atoms): 674 to 859 s each on 32 vCPUs (AMD EPYC).", "TASK single point of a capacitor in VASP (110 atoms): 414 s on 32 vCPUs (AMD EPYC).", "r²SCAN+rVV10 band edges and Berry phase of a crystal that repeats the film's middle in VASP (4 atoms): 57 s on 32 vCPUs (AMD EPYC)."]}